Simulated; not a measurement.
{"series": "The cleavage of rock-salt PbTe", "what_changes": "the plane", "about": "These values are gathered from the members' own records, and the series may have further members that aren't given here. A pair of members is compared in the methods that have both. The methods disagree on it if two put it in opposite orders, each by more than any stated margin, and it's otherwise too close to tell if one is within that margin. Signs are counted likewise. A percentage is null where the mean size is within the margin. Agreement between methods doesn't show that they're right.", "quantities": [{"quantity": "the lowest relaxed work of separation, in J/m²", "methods_and_checks": ["The work of separation is the energy to part the crystal at a cut, per unit area, and so is the sum of the two new faces' energies. The rigid one moves the two sides apart with no atom relaxed, and the traction is its slope with the opening. r²SCAN relaxed a member in VASP 6.6.1 (a patched build), and any other functional is a single point on its structures, strained to its own lattice but for HSE06 and r²SCAN+rVV10. On the cases calculated so far, the main method missed its check against published measurements, most of them taken from abstracts or at second hand: Griffith's toughness was off by 31% (0.18 MPa√m) at the median of 37 measured planes of brittle crystals, and too low in 25, and the order was right in 92% of the pairs whose measurements differ by over 30%. The plane of lowest toughness was one that is seen to cleave most readily in 36 of 47 crystals."], "members": [{"member": "(1 1 1)", "note": "From either of two starts, a single point for PBEsol's value kept under half the moments of the state that it repeats, so it may be another magnetic state's. The narrow slab's relaxation reaches its held middle, whose bonds changed by up to 8.6% and whose forces reach 1.1 eV/Å. So a thicker slab may give a lower work. The narrow slab relaxed without the dipole correction, though its faces' levels differ by 2.7 eV. With it its ions would move a little, and those levels with them. The cut's two faces differ, and charge or a field can pass between them through so thin a slab. The work may then depend on its thickness. The rigid cut has no gap, as is usual for a polar cut, whose work may be much lower with a stepped cut in a larger cell than was searched.", "r2SCAN": 0.667, "PBEsol": 0.782, "r2SCAN+rVV10": 0.936, "HSE06": 0.594}, {"member": "(1 0 0)", "r2SCAN": 0.443, "PBEsol": 0.492, "r2SCAN+rVV10": 0.681, "HSE06": 0.367}, {"member": "(1 1 0)", "note": "The narrow slab's relaxation reaches its held middle, whose bonds changed by up to 4.8% and whose forces reach 0.2 eV/Å. So a thicker slab may give a lower work.", "r2SCAN": 0.592, "PBEsol": 0.684, "r2SCAN+rVV10": 0.876, "HSE06": 0.499}], "agreement": {"margin": 0.03, "all methods": {"on_each_member's_sign": {"agree": 3, "disagree": 0}, "on_each_pair's_order": {"agree": 3, "disagree": 0}}, "PBEsol against r2SCAN": {"on_each_member's_sign": {"agree": 3, "disagree": 0}, "on_each_pair's_order": {"agree": 3, "disagree": 0}, "mean_difference": 0.0853, "mean_absolute_difference_as_percent_of_the_mean_size": 15.0, "mean_absolute_difference_in_changes_between_members_as_percent_of_their_mean_size": 29.5}, "r2SCAN+rVV10 against r2SCAN": {"on_each_member's_sign": {"agree": 3, "disagree": 0}, "on_each_pair's_order": {"agree": 3, "disagree": 0}, "mean_difference": 0.264, "mean_absolute_difference_as_percent_of_the_mean_size": 46.5, "mean_absolute_difference_in_changes_between_members_as_percent_of_their_mean_size": 20.5}, "HSE06 against r2SCAN": {"on_each_member's_sign": {"agree": 3, "disagree": 0}, "on_each_pair's_order": {"agree": 3, "disagree": 0}, "mean_difference": -0.0807, "mean_absolute_difference_as_percent_of_the_mean_size": 14.2, "mean_absolute_difference_in_changes_between_members_as_percent_of_their_mean_size": 8.9}}}, {"quantity": "the rigid work of separation, in J/m²", "methods_and_checks": ["The work of separation is the energy to part the crystal at a cut, per unit area, and so is the sum of the two new faces' energies. The rigid one moves the two sides apart with no atom relaxed, and the traction is its slope with the opening. r²SCAN relaxed a member in VASP 6.6.1 (a patched build), and any other functional is a single point on its structures, strained to its own lattice but for HSE06 and r²SCAN+rVV10. On the cases calculated so far, the main method missed its check against published measurements, most of them taken from abstracts or at second hand: Griffith's toughness was off by 31% (0.18 MPa√m) at the median of 37 measured planes of brittle crystals, and too low in 25, and the order was right in 92% of the pairs whose measurements differ by over 30%. The plane of lowest toughness was one that is seen to cleave most readily in 36 of 47 crystals."], "members": [{"member": "(1 1 1)", "note": "From either of two starts, a single point for PBEsol's value kept under half the moments of the state that it repeats, so it may be another magnetic state's. The narrow slab's relaxation reaches its held middle, whose bonds changed by up to 8.6% and whose forces reach 1.1 eV/Å. So a thicker slab may give a lower work. The narrow slab relaxed without the dipole correction, though its faces' levels differ by 2.7 eV. With it its ions would move a little, and those levels with them. The cut's two faces differ, and charge or a field can pass between them through so thin a slab. The work may then depend on its thickness. The rigid cut has no gap, as is usual for a polar cut, whose work may be much lower with a stepped cut in a larger cell than was searched.", "r2SCAN": 2.12, "PBEsol": 2.02, "r2SCAN+rVV10": 2.37}, {"member": "(1 0 0)", "r2SCAN": 0.546, "PBEsol": 0.58, "r2SCAN+rVV10": 0.792}, {"member": "(1 1 0)", "note": "The narrow slab's relaxation reaches its held middle, whose bonds changed by up to 4.8% and whose forces reach 0.2 eV/Å. So a thicker slab may give a lower work.", "r2SCAN": 0.951, "PBEsol": 0.984, "r2SCAN+rVV10": 1.209}], "agreement": {"margin": 0.03, "all methods": {"on_each_member's_sign": {"agree": 3, "disagree": 0}, "on_each_pair's_order": {"agree": 3, "disagree": 0}}, "PBEsol against r2SCAN": {"on_each_member's_sign": {"agree": 3, "disagree": 0}, "on_each_pair's_order": {"agree": 3, "disagree": 0}, "mean_difference": -0.011, "mean_absolute_difference_as_percent_of_the_mean_size": 4.6, "mean_absolute_difference_in_changes_between_members_as_percent_of_their_mean_size": 8.5}, "r2SCAN+rVV10 against r2SCAN": {"on_each_member's_sign": {"agree": 3, "disagree": 0}, "on_each_pair's_order": {"agree": 3, "disagree": 0}, "mean_difference": 0.251, "mean_absolute_difference_as_percent_of_the_mean_size": 20.8, "mean_absolute_difference_in_changes_between_members_as_percent_of_their_mean_size": 0.8}}}, {"quantity": "the peak of the rigid traction, in GPa", "methods_and_checks": ["The work of separation is the energy to part the crystal at a cut, per unit area, and so is the sum of the two new faces' energies. The rigid one moves the two sides apart with no atom relaxed, and the traction is its slope with the opening. r²SCAN relaxed a member in VASP 6.6.1 (a patched build), and any other functional is a single point on its structures, strained to its own lattice but for HSE06 and r²SCAN+rVV10. On the cases calculated so far, the main method missed its check against published measurements, most of them taken from abstracts or at second hand: Griffith's toughness was off by 31% (0.18 MPa√m) at the median of 37 measured planes of brittle crystals, and too low in 25, and the order was right in 92% of the pairs whose measurements differ by over 30%. The plane of lowest toughness was one that is seen to cleave most readily in 36 of 47 crystals."], "members": [{"member": "(1 1 1)", "note": "From either of two starts, a single point for PBEsol's value kept under half the moments of the state that it repeats, so it may be another magnetic state's. The narrow slab's relaxation reaches its held middle, whose bonds changed by up to 8.6% and whose forces reach 1.1 eV/Å. So a thicker slab may give a lower work. The narrow slab relaxed without the dipole correction, though its faces' levels differ by 2.7 eV. With it its ions would move a little, and those levels with them. The cut's two faces differ, and charge or a field can pass between them through so thin a slab. The work may then depend on its thickness. The rigid cut has no gap, as is usual for a polar cut, whose work may be much lower with a stepped cut in a larger cell than was searched.", "r2SCAN": 9.99, "PBEsol": 9.96, "r2SCAN+rVV10": 10.6}, {"member": "(1 0 0)", "r2SCAN": 3.93, "PBEsol": 4.62, "r2SCAN+rVV10": 4.71}, {"member": "(1 1 0)", "note": "The narrow slab's relaxation reaches its held middle, whose bonds changed by up to 4.8% and whose forces reach 0.2 eV/Å. So a thicker slab may give a lower work.", "r2SCAN": 5.49, "PBEsol": 6.1, "r2SCAN+rVV10": 6.21}], "agreement": {"margin": 0.3, "all methods": {"on_each_member's_sign": {"agree": 3, "disagree": 0}, "on_each_pair's_order": {"agree": 3, "disagree": 0}}, "PBEsol against r2SCAN": {"on_each_member's_sign": {"agree": 3, "disagree": 0}, "on_each_pair's_order": {"agree": 3, "disagree": 0}, "mean_difference": 0.423, "mean_absolute_difference_as_percent_of_the_mean_size": 6.9, "mean_absolute_difference_in_changes_between_members_as_percent_of_their_mean_size": 11.9}, "r2SCAN+rVV10 against r2SCAN": {"on_each_member's_sign": {"agree": 3, "disagree": 0}, "on_each_pair's_order": {"agree": 3, "disagree": 0}, "mean_difference": 0.703, "mean_absolute_difference_as_percent_of_the_mean_size": 10.9, "mean_absolute_difference_in_changes_between_members_as_percent_of_their_mean_size": 2.8}}}, {"quantity": "Griffith's toughness at its least, in MPa√m", "methods_and_checks": ["The work of separation is the energy to part the crystal at a cut, per unit area, and so is the sum of the two new faces' energies. The rigid one moves the two sides apart with no atom relaxed, and the traction is its slope with the opening. r²SCAN relaxed a member in VASP 6.6.1 (a patched build), and any other functional is a single point on its structures, strained to its own lattice but for HSE06 and r²SCAN+rVV10. On the cases calculated so far, the main method missed its check against published measurements, most of them taken from abstracts or at second hand: Griffith's toughness was off by 31% (0.18 MPa√m) at the median of 37 measured planes of brittle crystals, and too low in 25, and the order was right in 92% of the pairs whose measurements differ by over 30%. The plane of lowest toughness was one that is seen to cleave most readily in 36 of 47 crystals."], "members": [{"member": "(1 1 1)", "note": "From either of two starts, a single point for PBEsol's value kept under half the moments of the state that it repeats, so it may be another magnetic state's. The narrow slab's relaxation reaches its held middle, whose bonds changed by up to 8.6% and whose forces reach 1.1 eV/Å. So a thicker slab may give a lower work. The narrow slab relaxed without the dipole correction, though its faces' levels differ by 2.7 eV. With it its ions would move a little, and those levels with them. The cut's two faces differ, and charge or a field can pass between them through so thin a slab. The work may then depend on its thickness. The rigid cut has no gap, as is usual for a polar cut, whose work may be much lower with a stepped cut in a larger cell than was searched.", "r2SCAN": 0.204}, {"member": "(1 0 0)", "r2SCAN": 0.18}, {"member": "(1 1 0)", "note": "The narrow slab's relaxation reaches its held middle, whose bonds changed by up to 4.8% and whose forces reach 0.2 eV/Å. So a thicker slab may give a lower work.", "r2SCAN": 0.188}]}]}